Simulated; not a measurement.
{"formula": "Y4GeO8", "space_group": "Pnma", "property": "dielectric response", "method": {"name": "r²SCAN perturbation theory, at 0 K", "program": "dft", "known_error": "In our tests against measurements, in r²SCAN, electronic permittivities of main-group and closed-shell compounds were typically 4% too high (65 crystals), and static ones under 20 were 4% off (85, mostly measured at room temperature)."}, "notes": ["The indices and the reflectance, at normal incidence, hold well below the gap and above the vibrations, and the polarisability is by Clausius and Mossotti's relation. A single permittivity is a mean over directions, and the single index and the reflectance follow from the mean electronic permittivity. The principal indices are listed lowest first, and the birefringence is their spread.", "Tensors have x along a and y in the plane of a and b, and a Born tensor is that of the atom at its site's listed position, with a row for each direction of the field. An element's sites are numbered in the structure's order.", "The listed frequencies are harmonic, at Γ and transverse, with each degenerate set given once. Stability away from Γ wasn't calculated.", "The remaining notes are on the crystal's structure and ground state.", "The gap in r²SCAN is typically 20 to 30% too narrow, by our tests."], "structure": {"cell": {"a": 18.201, "b": 7.098, "c": 5.438}, "sites": [["Y", "4c", 0.0202, 0.25, 0.0251], ["Y", "4c", 0.2157, 0.25, 0.0289], ["Y", "8d", 0.0975, 0.0067, 0.531], ["Ge", "4c", 0.3205, 0.25, 0.491], ["O", "4c", 0.1215, 0.25, 0.2767], ["O", "4c", 0.1214, 0.25, 0.7764], ["O", "4c", 0.3356, 0.25, 0.8132], ["O", "4c", 0.4016, 0.25, 0.3114], ["O", "8d", 0.0095, 0.5258, 0.2575], ["O", "8d", 0.2261, 0.5557, 0.8645]], "relaxed_in": "r²SCAN", "starting_structure": "a guess, made by putting other elements into another crystal's structure, and relaxing or resizing it with learned potentials"}, "values": {"static_permittivity": 13.3, "electronic_permittivity": 3.76, "ionic_permittivity": 9.59, "refractive_index": 1.94, "principal_refractive_indices": [1.914, 1.921, 1.978], "birefringence": 0.064, "reflectance_below_the_gap": 0.102, "electronic_polarisability_Å3_per_formula_unit": 20.1, "static_permittivity_tensor": [[13.4, 0, 0], [0, 11.3, 0], [0, 0, 15.3]], "electronic_permittivity_tensor": [[3.69, 0, 0], [0, 3.66, 0], [0, 0, 3.91]], "born_charges_e": [{"site": "Y1", "mean": 3.63, "tensor": [[3.26, 0, -0.12], [0, 3.77, 0], [-0.08, 0, 3.86]]}, {"site": "Y2", "mean": 3.84, "tensor": [[4.16, 0, 0.28], [0, 3.55, 0], [0.06, 0, 3.82]]}, {"site": "Y3", "mean": 3.64, "tensor": [[3.45, 0.07, 0.11], [0.24, 3.54, -0.07], [0, 0.03, 3.95]]}, {"site": "Ge", "mean": 3.18, "tensor": [[3.09, 0, -0.07], [0, 3.02, 0], [-0.06, 0, 3.42]]}, {"site": "O1", "mean": -2.41, "tensor": [[-2.45, 0, 0.37], [0, -2.11, 0], [0.39, 0, -2.67]]}, {"site": "O2", "mean": -2.42, "tensor": [[-2.34, 0, -0.34], [0, -2.25, 0], [-0.43, 0, -2.67]]}, {"site": "O3", "mean": -2.15, "tensor": [[-1.96, 0, -0.12], [0, -1.77, 0], [-0.21, 0, -2.71]]}, {"site": "O4", "mean": -2.15, "tensor": [[-2.44, 0, 0.3], [0, -1.93, 0], [0.14, 0, -2.08]]}, {"site": "O5", "mean": -2.37, "tensor": [[-2.29, 0.2, -0.19], [0.38, -2.17, 0.19], [-0.14, 0.11, -2.65]]}, {"site": "O6", "mean": -2.04, "tensor": [[-1.82, 0.07, 0.26], [0.15, -2.51, 0.14], [0.1, 0.19, -1.78]]}], "infrared_active_frequencies_cm-1": [34, 56, 70, 106, 120, 126, 154, 157, 158, 168, 174, 190, 199, 201, 207, 214, 221, 229, 247, 262, 274, 280, 293, 294, 304, 309, 312, 320, 334, 334, 338, 346, 348, 352, 367, 370, 382, 395, 399, 407, 419, 432, 437, 448, 450, 523, 553, 565, 574, 596, 615, 619, 672, 674, 705, 716, 745, 768, 779], "permittivity_that_each_adds": [0.1, 0.07, 0.5, 0.47, 0.01, 1.11, 0.01, 0.02, 0.01, 0.02, 0.06, 0.53, 0.04, 0.32, 0.13, 0.01, 0.02, 0.13, 0.0, 0.15, 0.0, 0.06, 0.16, 0.06, 0.0, 0.29, 0.15, 0.07, 0.31, 0.3, 1.43, 0.03, 0.78, 0.41, 0.31, 0.12, 0.0, 0.4, 0.22, 0.01, 0.01, 0.06, 0.17, 0.05, 0.07, 0.07, 0.0, 0.0, 0.03, 0.0, 0.0, 0.0, 0.1, 0.0, 0.1, 0.07, 0.0, 0.01, 0.0], "other_optical_frequencies_cm-1": [58, 62, 70, 71, 99, 110, 114, 119, 124, 127, 138, 139, 148, 153, 154, 156, 160, 165, 169, 171, 174, 175, 178, 187, 187, 195, 199, 206, 213, 216, 217, 219, 223, 233, 246, 256, 258, 269, 271, 279, 287, 294, 298, 299, 306, 307, 309, 309, 314, 331, 332, 340, 343, 343, 344, 352, 354, 355, 360, 380, 384, 385, 397, 397, 398, 400, 410, 413, 416, 434, 435, 463, 464, 491, 493, 494, 501, 502, 566, 566, 566, 584, 586, 618, 619, 672, 675, 705, 724, 724, 739, 750, 767, 779], "highest_polar_longitudinal_frequency_cm-1": 779}, "measured": ["Measured on Y4GeO8 (phase not stated): refractive index 1.887."], "ground_state": {"method": "r²SCAN", "program": "dft", "energy_above_hull_meV_per_atom": 0, "magnetic_order": "none"}, "notes_on_the_results": {"notes": ["Of the 9.59 that the ions add to the mean permittivity, 1.43 comes from the vibration at 338 cm⁻¹ (kinetic energy 85% O and 15% Y), 1.11 from that at 126 cm⁻¹ (49% Y, 26% O and 25% Ge) and 0.78 from that at 348 cm⁻¹ (87% O). The lowest vibration that adds 0.1 or more is at 34 cm⁻¹ (66% Y and 32% O), and adds 0.10. The polar vibrations' mean frequency, weighted by what each adds and taken over inverse squares, is 153 cm⁻¹.", "The lowest optical vibration's kinetic energy is 66% Y and 32% O, and the highest one's 93% O.", "The structure's symmetry forbids piezoelectricity."]}, "run_times": {"this_property": ["r²SCAN DFPT Γ-point phonons, permittivity and Born charges with their ground state (52 atoms, 16 k-points, further k-points of its own for the field's response): 5.3 min on 16 vCPUs (Intel Xeon)."]}}